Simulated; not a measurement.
{"material": "I-42m Ag₂ZnSnS₄(001) on I4₁/amd TiO₂(112)", "family": "junctions of semiconductors and insulators", "design": {"substrate": "TiO2 I4_1/amd", "film": "Ag2ZnSnS4", "fit": 1}, "method": "One abrupt interface between two stoichiometric slabs in vacuum, at 0 K, with the film strained to the substrate. Indices are on the axes of each space group's standard setting. Each crystal was relaxed beforehand in r²SCAN+rVV10 in VASP. The learned potential PET-MAD ranked its faces and endings, and with D3 chose the arrangement, and but for magnetic metals and some other magnets set the film's thinning and inner displacements and each slab's far face, which DFT holds as they are. r²SCAN+rVV10 in our DFT code (PAW, 480 eV, dipole correction) relaxed up to 6 Å on each side of the interface, and the same atoms of each slab alone, for up to three pairs of endings. The values are those of the pair with the highest work of separation less the cost of its two cuts, which is the potential's less what the bare slabs gain in DFT. Band edges are those of the unstrained bulk crystals in HSE06, plus any spin–orbit shift from r²SCAN in VASP, lined up by the atoms' potentials in each slab's middle, and followed to the interface along any field there.", "check_against_measurements": {"summary": "The valence offsets were compared with published measurements on 103 pairs, whatever face was measured, and the conduction offsets on 40, many of them derived from measured gaps. They were 0.91 and 0.93 eV off (root mean square). Half of the valence offsets were within 0.38 eV, but 19 missed by over 1 eV, and the worst by 3.9 eV. Sorted afterwards, those with a face that is said to be made neutral by a partly filled plane, or with a warning of a field, did no better than predicting no change, and those with a gap of over 6 eV were about 1.2 eV off. The work and the dipole are unchecked. About a fifth of the library was added after this comparison: most of its magnets, ordered alloys and semimetals, every crystal of over 24 atoms, and those with Pr, Nd or a noble gas.", "properties": {"valence offset": {"bar": "missed, with a mean error in a change of 0.92 eV, against a bar of 0.35 and 1.76 for predicting no change", "least_change_taken_as_resolved": "0.95 eV"}, "conduction offset": {"bar": "missed, with a mean error in a change of 0.70 eV, against a bar of 0.35 and 1.42 for predicting no change", "least_change_taken_as_resolved": "0.95 eV"}}}, "warnings": ["Nothing tests how far the two crystals would react in time, or whether this interface could be grown. Other faces, endings or oxygen contents can give very different values."], "caution": "Some of these results are doubtful; see the notes after them.", "substrate": {"formula": "TiO2", "space_group": "I4_1/amd", "lattice_lengths_A": [3.785, 3.785, 9.516], "face": "(112)", "cells_in_the_ending": 1, "outer_planes_before_relaxing": "O₂, Ti₂ at 1.0 Å, O₂ at 1.9 Å, O₂ at 2.3 Å", "on_the_relaxed_bare_face": "each element's outermost atom lies at a depth of 0.0 Å for O and 1.0 Å for Ti", "hse06_gap_eV": 3.59, "r2scan_rvv10_gap_without_spin_orbit_coupling_eV": 2.48, "spin_orbit_coupling_included": false, "bare_ionisation_energy_eV": 8.77, "bare_electron_affinity_eV": 5.18}, "film": {"formula": "Ag2ZnSnS4", "space_group": "I-42m", "lattice_lengths_A": [5.451, 5.451, 12.152], "face": "(001)", "cells_in_the_ending": 1, "outer_planes_before_relaxing": "Ag, S₂ at 1.6 Å (the cut goes through a plane of Ag₂, and leaves it partly filled, with Ag)", "on_the_relaxed_bare_face": "each element's outermost atom lies at a depth of 0.0 Å for Ag, 0.4 Å for S, 1.8 Å for Zn and 1.9 Å for Sn", "note": "The lattice lengths are the unstrained crystal's, and the bare levels the strained film's.", "hse06_gap_eV": 1.32, "r2scan_rvv10_gap_without_spin_orbit_coupling_eV": 0.64, "spin_orbit_coupling_included": true, "bare_ionisation_energy_eV": 5.61, "bare_electron_affinity_eV": 4.28}, "fit": "1 cell of Ag₂ZnSnS₄(001) on 1 of TiO₂(112), with [100] along [1-10], in 29.2 Å² and 80 atoms; the film is strained by +0.2% and −1.8% in the plane and +1.0% along its normal", "values": {"valence_offset_eV": 2.87, "conduction_offset_eV": 0.6, "work_of_separation_J_per_m2": 0.42, "shortest_distance_across_A": 2.34, "interface_dipole_eV": -0.29, "alignment": "staggered (type II), with the lower conduction edge in TiO₂ and the higher valence edge in Ag₂ZnSnS₄"}, "standard_errors": {"valence_offset_eV": 0.2, "conduction_offset_eV": 0.2, "interface_dipole_eV": 0.2}, "definitions": {"valence_offset_eV": "The film's valence edge less the substrate's.", "conduction_offset_eV": "The film's conduction edge less the substrate's.", "work_of_separation_J_per_m2": "The energy to part the interface into two relaxed slabs, with the film still strained.", "shortest_distance_across_A": "The shortest distance between an atom of the substrate and one of the film.", "interface_dipole_eV": "How far joining raises the film's levels against the substrate's, from where a common vacuum level puts them.", "standard_errors": "Rough allowances for tied endings, a field in a slab, charge in r²SCAN's bands or a semimetal's gap on the k-mesh. They aren't statistical, and leave out the method's own error."}, "search": ["the learned potential PET-MAD, with D3's dispersion, relaxed 32 placings, and has a work of separation of 0.48 J/m² for this one", "TiO₂ ends, before relaxing and in one cell of its face, in O₂, Ti₂ at 1.0 Å, O₂ at 1.9 Å, O₂ at 2.3 Å", "Ag₂ZnSnS₄ ends, before relaxing and in one cell of its face, in Ag, S₂ at 1.6 Å (the cut goes through a plane of Ag₂, and leaves it partly filled, with Ag)"], "other_endings": [], "bonding": "shortest distance across 2.34 Å (Ag–O, the film's atom first); contacts within 1.17 times their covalent radii and 0.7 Å of both atoms' shortest: Ag–O 3.4 per nm² at 2.34 Å", "structure": {"cell_A": [[5.353, 0.0, 0.0], [0.0, 5.459, 0.0], [0.0, 0.0, 56.0]], "symbols": "O O Ti Ti O O O O Ti Ti O O O O Ti Ti O O O O Ti Ti O O O O Ti Ti O O O O Ti Ti O O O O Ti Ti O O O O Ti Ti O O Ag S S Zn Sn S S Ag Ag S S Zn Sn S S Ag Ag S S Zn Sn S S Ag Ag S S Zn Sn S S Ag", "substrate_atoms": 48, "positions_from_the_learned_potential_A": [[4.09, 4.95, 6.96], [5.28, 2.22, 6.96], [4.23, 1.0, 7.95], [5.14, 3.73, 7.94], [0.07, 0.15, 8.94], [3.95, 2.88, 8.94], [1.33, 3.52, 9.2], [2.68, 0.79, 9.2], [1.42, 5.18, 10.22], [2.59, 2.45, 10.23], [2.69, 4.19, 11.19], [1.33, 1.46, 11.19], [3.99, 2.12, 11.58], [0.02, 4.85, 11.58], [4.01, 3.83, 12.54], [5.35, 1.1, 12.54], [5.35, 2.83, 13.51], [4.01, 0.1, 13.51], [1.34, 0.79, 13.9], [2.68, 3.52, 13.9], [1.34, 2.52, 14.87], [2.68, 5.25, 14.87], [2.68, 1.52, 15.84], [1.34, 4.25, 15.84], [4.01, 4.94, 16.23], [5.35, 2.21, 16.23], [4.01, 1.21, 17.2], [5.35, 3.94, 17.2], [5.35, 0.21, 18.18], [4.01, 2.94, 18.18], [1.34, 3.62, 18.56], [2.68, 0.9, 18.56], [1.34, 5.35, 19.54], [2.68, 2.62, 19.54], [2.71, 4.34, 20.5], [1.32, 1.6, 20.52], [4.0, 2.26, 20.9], [0.03, 4.98, 20.9], [4.09, 4.01, 21.84], [5.28, 1.27, 21.86], [5.33, 2.93, 22.9], [4.02, 0.21, 22.89], [1.28, 0.85, 23.18], [2.71, 3.63, 23.13], [1.53, 2.74, 24.11], [2.49, 5.45, 24.16], [2.75, 1.58, 25.04], [1.35, 4.25, 25.09], [2.04, 0.31, 49.04], [3.65, 1.89, 48.62], [0.44, 4.16, 48.62], [4.72, 0.3, 47.22], [2.04, 3.03, 47.16], [3.41, 4.45, 45.76], [0.68, 1.6, 45.76], [4.72, 3.02, 44.1], [2.04, 0.29, 44.11], [0.73, 4.35, 42.45], [3.34, 1.7, 42.45], [2.03, 3.02, 41.04], [4.71, 0.29, 41.04], [0.74, 1.68, 39.63], [3.33, 4.35, 39.63], [2.04, 0.29, 37.97], [4.72, 3.02, 37.97], [3.41, 1.62, 36.31], [0.67, 4.43, 36.31], [4.71, 0.29, 34.9], [2.03, 3.02, 34.9], [3.41, 4.41, 33.49], [0.66, 1.62, 33.49], [4.72, 3.02, 31.83], [2.04, 0.29, 31.84], [0.75, 4.32, 30.21], [3.34, 1.72, 30.18], [2.02, 3.04, 28.72], [4.73, 0.27, 28.8], [0.84, 1.53, 27.37], [3.2, 4.56, 27.37], [4.3, 2.63, 26.37]], "relaxed_positions_A": [[4.09, 4.95, 6.96], [5.28, 2.22, 6.96], [4.23, 1.0, 7.95], [5.14, 3.73, 7.94], [0.07, 0.15, 8.94], [3.95, 2.88, 8.94], [1.33, 3.52, 9.2], [2.68, 0.79, 9.2], [1.42, 5.18, 10.22], [2.59, 2.45, 10.23], [2.69, 4.19, 11.19], [1.33, 1.46, 11.19], [3.99, 2.12, 11.58], [0.02, 4.85, 11.58], [4.01, 3.83, 12.54], [5.35, 1.1, 12.54], [5.35, 2.83, 13.51], [4.01, 0.1, 13.51], [1.34, 0.79, 13.9], [2.68, 3.52, 13.9], [1.34, 2.52, 14.87], [2.68, 5.25, 14.87], [2.68, 1.52, 15.84], [1.34, 4.25, 15.84], [4.01, 4.94, 16.23], [5.35, 2.21, 16.23], [4.01, 1.21, 17.2], [5.35, 3.94, 17.2], [5.35, 0.21, 18.18], [4.01, 2.94, 18.18], [1.34, 3.62, 18.56], [2.68, 0.9, 18.56], [1.34, 5.35, 19.54], [2.68, 2.62, 19.54], [2.71, 4.34, 20.5], [1.32, 1.61, 20.52], [4.01, 2.27, 20.89], [0.02, 5.0, 20.9], [4.07, 4.02, 21.85], [5.29, 1.29, 21.87], [5.32, 2.94, 22.9], [4.03, 0.21, 22.89], [1.29, 0.87, 23.18], [2.69, 3.65, 23.12], [1.52, 2.76, 24.13], [2.5, 5.48, 24.17], [2.76, 1.62, 25.02], [1.33, 4.29, 25.07], [2.04, 0.32, 48.99], [3.65, 1.91, 48.57], [0.44, 4.18, 48.57], [4.72, 0.32, 47.16], [2.05, 3.05, 47.11], [3.41, 4.47, 45.71], [0.68, 1.62, 45.71], [4.72, 3.04, 44.05], [2.04, 0.31, 44.05], [0.74, 4.37, 42.39], [3.34, 1.72, 42.39], [2.03, 3.04, 40.98], [4.71, 0.31, 40.98], [0.74, 1.7, 39.57], [3.33, 4.36, 39.57], [2.04, 0.31, 37.91], [4.72, 3.04, 37.91], [3.41, 1.64, 36.26], [0.67, 4.45, 36.26], [4.71, 0.31, 34.85], [2.03, 3.04, 34.85], [3.42, 4.43, 33.44], [0.66, 1.63, 33.44], [4.72, 3.04, 31.78], [2.04, 0.31, 31.78], [0.75, 4.34, 30.14], [3.34, 1.74, 30.11], [2.03, 3.07, 28.64], [4.73, 0.3, 28.75], [0.87, 1.53, 27.31], [3.21, 4.6, 27.28], [4.37, 2.69, 26.34]], "largest_force_eV_per_A": 0.022}, "notes_on_the_results": {"known_limit": "Our DFT code often warns that a k-mesh, which is shifted off Γ, lacks the crystal's symmetry. For 107 bulk crystals with that warning, the HSE06 gaps were within 0.1 eV of VASP's. Its effect on the slabs is untested. ", "warnings": ["Ag₂ZnSnS₄'s bare levels, and so the dipole, are those of its partly filled plane, and may be far from a real surface's. So may the line-up, where the crystals hardly bond.", "In r²SCAN's narrower gaps the two crystals' bands overlap, so charge that passes between them may make the offsets too small."]}, "run_times": ["structure search with the learned potential PET-MAD and D3 (80 atoms): 172 s on 16 vCPUs (AMD EPYC).", "r²SCAN+rVV10 potentials and edges of a bulk crystal in our DFT code, 2 runs (6 to 8 atoms): 5 to 7 s each on 16 vCPUs (AMD EPYC, Intel Xeon).", "HSE06 band edges of a bulk crystal in our DFT code, 2 runs (6 to 8 atoms): 8 to 12 s each on 16 vCPUs (AMD EPYC).", "r²SCAN+rVV10 relaxation of a slab in our DFT code, 3 runs (32 to 80 atoms): 35 to 245 s each on 16 vCPUs (AMD EPYC).", "r²SCAN+rVV10 single point of a slab in our DFT code, 3 runs (32 to 80 atoms): 14 to 85 s each on 16 vCPUs (AMD EPYC, Intel Xeon)."]}